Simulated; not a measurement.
{"title": "A metal's adatom takes a ligand from the terrace and desorbs (the metal and its face: Ag on Ag(111); the element that it takes: Cl; the atoms of that element that it already has: 1; its other ligands, which are O atoms: 0; the atoms of that element on the cell's terrace: 6)", "sort": "a metal's adatom takes a ligand from the terrace and desorbs", "series": [{"series": "A metal's adatom takes a ligand from the terrace and desorbs (the element that it takes: Cl; the atoms of that element that it already has: 1; its other ligands, which are O atoms: 0; the atoms of that element on the cell's terrace: 6)", "what_changes": "the metal and its face", "here": "Ag on Ag(111)"}, {"series": "A metal's adatom takes a ligand from the terrace and desorbs (the metal and its face: Ag on Ag(111); the element that it takes: Cl; the atoms of that element that it already has: 1; its other ligands, which are O atoms: 0)", "what_changes": "the atoms of that element on the cell's terrace", "here": 6}], "method": "The structures were to be converged with r²SCAN+rVV10 on a slab, in the DFT code, after any search for them with a learned potential.", "no_result": "The step wasn't searched, since in a learned potential none of 192 starts relaxed to such a site. DFT didn't test that.", "run_times": ["search for an adatom's site with the learned potential PET-MAD and D3(BJ), 2 runs (72 atoms): 350 to 478 s each on 16 vCPUs (AMD EPYC, Intel Xeon)."]}